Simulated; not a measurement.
{"series": "Ordered monolayers: R = undecyl; bare Pt(111); 4.28 molecules per nm²", "what_changes": "the head", "about": "These values are gathered from the members' own records, and the series may have further members that aren't given here. A pair of members is compared in the methods that have both. The methods disagree on it if two put it in opposite orders, each by more than any stated margin, and it's otherwise too close to tell if one is within that margin. Signs are counted likewise. A percentage is null where the mean size is within the margin. Agreement between methods doesn't show that they're right.", "quantities": [{"quantity": "the energy of the equation, per molecule, in eV", "methods_and_checks": ["Plane-wave PAW DFT in VASP 6.6.1, at 0 K with no vibrations. rev-vdW-DF2 relaxed the structures, and r²SCAN+rVV10, optB88-vdW and BEEF-vdW are single points on those. These calculations missed our marks against measured monolayers, as their changes of work function are off by 69 to 87%, mostly too negative, and their energies are unchecked. A second, harder search of 55 random layers found a packing over 0.1 eV lower for 3 of them, by up to 0.3 eV (16%). It moved their changes of work function, which depend strongly on the packing, by about 0.14 eV (12%) on average, and by up to 1.6 eV."], "members": [{"member": "R–COOH → RCOO* + ½ H₂", "rev-vdW-DF2": -1.07, "r²SCAN+rVV10": -1.24, "optB88-vdW": -1.5, "BEEF-vdW": -0.57}, {"member": "R–PO(OH)₂ → RPO₃H* + ½ H₂", "rev-vdW-DF2": -1.64, "r²SCAN+rVV10": -1.84, "optB88-vdW": -2.1, "BEEF-vdW": -1.04}, {"member": "R–SH → RS* + ½ H₂", "rev-vdW-DF2": -2.41, "r²SCAN+rVV10": -2.57, "optB88-vdW": -2.68, "BEEF-vdW": -1.79}], "agreement": {"margin": 0.1, "all methods": {"on_each_member's_sign": {"agree": 3, "disagree": 0}, "on_each_pair's_order": {"agree": 3, "disagree": 0}}, "r²SCAN+rVV10 against rev-vdW-DF2": {"on_each_member's_sign": {"agree": 3, "disagree": 0}, "on_each_pair's_order": {"agree": 3, "disagree": 0}, "mean_difference": -0.177, "mean_absolute_difference_as_percent_of_the_mean_size": 10.4, "mean_absolute_difference_in_changes_between_members_as_percent_of_their_mean_size": 3.0}, "optB88-vdW against rev-vdW-DF2": {"on_each_member's_sign": {"agree": 3, "disagree": 0}, "on_each_pair's_order": {"agree": 3, "disagree": 0}, "mean_difference": -0.387, "mean_absolute_difference_as_percent_of_the_mean_size": 22.7, "mean_absolute_difference_in_changes_between_members_as_percent_of_their_mean_size": 14.2}, "BEEF-vdW against rev-vdW-DF2": {"on_each_member's_sign": {"agree": 3, "disagree": 0}, "on_each_pair's_order": {"agree": 3, "disagree": 0}, "mean_difference": 0.573, "mean_absolute_difference_as_percent_of_the_mean_size": 33.6, "mean_absolute_difference_in_changes_between_members_as_percent_of_their_mean_size": 9.0}}}, {"quantity": "the change of work function, in eV", "methods_and_checks": ["Plane-wave PAW DFT in VASP 6.6.1, at 0 K with no vibrations. rev-vdW-DF2 relaxed the structures, and r²SCAN+rVV10, optB88-vdW and BEEF-vdW are single points on those. These calculations missed our marks against measured monolayers, as their changes of work function are off by 69 to 87%, mostly too negative, and their energies are unchecked. A second, harder search of 55 random layers found a packing over 0.1 eV lower for 3 of them, by up to 0.3 eV (16%). It moved their changes of work function, which depend strongly on the packing, by about 0.14 eV (12%) on average, and by up to 1.6 eV."], "members": [{"member": "R–COOH → RCOO* + ½ H₂", "rev-vdW-DF2": -2.01, "r²SCAN+rVV10": -2.01, "optB88-vdW": -1.96, "BEEF-vdW": -1.82}, {"member": "R–PO(OH)₂ → RPO₃H* + ½ H₂", "rev-vdW-DF2": -1.88, "r²SCAN+rVV10": -1.84, "optB88-vdW": -1.83, "BEEF-vdW": -1.68}, {"member": "R–SH → RS* + ½ H₂", "rev-vdW-DF2": -2.28, "r²SCAN+rVV10": -2.26, "optB88-vdW": -2.25, "BEEF-vdW": -2.12}], "agreement": {"margin": 0.3, "all methods": {"on_each_member's_sign": {"agree": 3, "disagree": 0}, "on_each_pair's_order": {"agree": 1, "disagree": 0, "too_close_to_tell": 2}}, "r²SCAN+rVV10 against rev-vdW-DF2": {"on_each_member's_sign": {"agree": 3, "disagree": 0}, "on_each_pair's_order": {"agree": 1, "disagree": 0, "too_close_to_tell": 2}, "mean_difference": 0.02, "mean_absolute_difference_as_percent_of_the_mean_size": 1.0, "mean_absolute_difference_in_changes_between_members_as_percent_of_their_mean_size": null}, "optB88-vdW against rev-vdW-DF2": {"on_each_member's_sign": {"agree": 3, "disagree": 0}, "on_each_pair's_order": {"agree": 1, "disagree": 0, "too_close_to_tell": 2}, "mean_difference": 0.0433, "mean_absolute_difference_as_percent_of_the_mean_size": 2.1, "mean_absolute_difference_in_changes_between_members_as_percent_of_their_mean_size": null}, "BEEF-vdW against rev-vdW-DF2": {"on_each_member's_sign": {"agree": 3, "disagree": 0}, "on_each_pair's_order": {"agree": 1, "disagree": 0, "too_close_to_tell": 2}, "mean_difference": 0.183, "mean_absolute_difference_as_percent_of_the_mean_size": 8.9, "mean_absolute_difference_in_changes_between_members_as_percent_of_their_mean_size": null}}}]}